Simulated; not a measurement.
{"formula": "Sc5Rh6Sn", "space_group": "Immm", "property": "orbital make-up of the electronic states", "method": {"name": "r²SCAN, with Löwdin's projections of the states", "program": "our DFT code", "known_error": "In our tests on 61 crystals, our DFT code and VASP agreed within 0.05 eV on a centre and 1 point on a share nine times in ten, but another choice of orbitals often changes a share by 10 to 60% of itself, and typically moves a centre by 0.1 eV, or by 0.3 for an early metal's d and 0.7 for a metal's p."}, "notes": ["Our DFT code projects the states on free atoms' orbitals, made orthogonal by Löwdin's method, and our own script averages over energy, so counts and shares are approximate.", "A shell's centre is the mean energy of the middle 80% of its filled states, over all its element's atoms, and its marks are the means around their 10% and 90% points. Its count includes its share of the bonds, so a formally empty shell has one too.", "Energies are from the Fermi level, and states are counted down to −12 eV, or −17 for Sc 3d, Sn 5s and Sn 5p. A shell may have gaps between its marks, so its centre is a mean and needn't be a level. Weight in a distant band can pull a mark far out, and the centre too.", "Densities of states are of both spins, and are converged to about 5%, except beside narrow peaks and in dips. Those at the Fermi level are averaged over about 0.1 eV, so beside a steep edge they take in its tail.", "The rest of the states lies in shells that aren't named, such as most elements' outer s, or in no orbital, as between the atoms. Most metals' empty p shells aren't projected on, so their neighbours' counts and shares take in part of that weight.", "The d shell of Sc is wide enough to take in part of the neighbours' states, so its weight in the filled states and at the Fermi level can be too high.", "These states are calculated without spin–orbit coupling, which would split Sn 5p."], "values": {"filled_shells": {"Sc 3d": {"electrons_per_atom": 1.8, "centre_eV": -2.87, "lower_mark_eV": -4.5, "upper_mark_eV": -0.8}, "Rh 4d": {"electrons_per_atom": 8.4, "centre_eV": -3.03, "lower_mark_eV": -4.3, "upper_mark_eV": -1.8}, "Sn 5s": {"electrons_per_atom": 1.3, "centre_eV": -8.82, "lower_mark_eV": -9.5, "upper_mark_eV": -3.4}, "Sn 5p": {"electrons_per_atom": 2.9, "centre_eV": -4.11, "lower_mark_eV": -5.7, "upper_mark_eV": -0.9}}, "states_at_the_fermi_level_per_eV_per_atom": 0.43, "mean_states_per_eV_per_atom_in_ranges_from_the_fermi_level": {"−1.5 to 0 eV": 0.34, "−0.3 to 0 eV": 0.28, "0 to 0.3 eV": 0.61, "0 to 1.5 eV": 0.76}, "shares_at_the_fermi_level_percent": {"Rh 4d": 50, "Sc 3d": 25, "Sn 5p": 8, "Sn 5s": 1, "the rest": 16}, "states_at_the_fermi_level_per_eV_per_atom_of_its_element": {"Sc 3d": 0.26, "Rh 4d": 0.44, "Sn 5s": 0.027, "Sn 5p": 0.42}}, "structure": {"cell": {"a": 4.537, "b": 6.414, "c": 13.592}, "sites": [["Sc", "2a", 0, 0, 0], ["Sc", "4i", 0, 0, 0.3377], ["Sc", "4j", 0.5, 0, 0.1687], ["Rh", "4h", 0, 0.2561, 0.5], ["Rh", "8l", 0, 0.2479, 0.1674], ["Sn", "2d", 0.5, 0, 0.5]], "relaxed_in": "r²SCAN", "starting_structure": "a guess, made by putting other elements into another crystal's structure, and relaxing or resizing it with learned potentials"}, "ground_state": {"method": "r²SCAN", "program": "our DFT code", "energy_above_hull_meV_per_atom": 10, "magnetic_order": "none"}, "notes_on_the_results": {"notes": ["Within 1.5 eV of the Fermi level the density of states, per eV and atom and averaged over about 0.1 eV, is highest (1.06) at the upper end of that range. Within 1.5 eV of the Fermi level it is lowest (0.19) at −0.35 eV."]}, "run_times": {"this_property": ["Our DFT code, r²SCAN single point with density of states (12 atoms, 8×8×8 k-mesh, 15×15×15 k-mesh for the density of states): 81 s on 16 vCPUs (Intel Xeon)."]}}